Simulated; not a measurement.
{"series": "Single impacts of an atom at 25 eV on Si(100)-(2×1), with one Cl on each dimer atom, along the normal, aimed at point 1 of an evenly scattered sequence", "what_changes": "the projectile", "about": "These values are gathered from the members' own records, and the series may have further members that aren't given here. A pair of members is compared in the methods that have both. The methods disagree on it if two put it in opposite orders, each by more than any stated margin, and it's otherwise too close to tell if one is within that margin. Signs are counted likewise. A percentage is null where the mean size is within the margin. Agreement between methods doesn't show that they're right.", "quantities": [{"quantity": "the share of its energy that the projectile takes away, in %", "methods_and_checks": ["Each value is from one trajectory of a neutral atom into a slab at rest, by Born–Oppenheimer dynamics in VASP in the functional that is named. It hasn't been checked against measurements. The periodic cells are small, which can change what leaves and the damage. Such cells were tested against much larger ones with Ar, on a learned potential. Where either cell lost an atom off its top, both lost as many in about 70%. The counts of broken bonds differed by 28% of their mean. Bonds are judged by distance."], "members": [{"member": "H", "note": "In r²SCAN: The H is reflected, and keeps 19.76 eV (79.0% of its energy). Nothing else leaves within 92 fs. No bond is left broken or new. Its own record lists a doubt.", "r²SCAN": 79.0}, {"member": "He", "note": "In r²SCAN: The He is reflected, and keeps 15.20 eV (60.8% of its energy). Nothing else leaves within 528 fs. No bond is left broken or new. Its own record lists a doubt.", "r²SCAN": 60.8}, {"member": "F", "note": "In r²SCAN: The F hasn't left by the end, when it's 1.1 Å beneath the host's top, with 0.0 eV of kinetic energy. Nothing leaves within 552 fs. The impact reaches the slab's back, so the slab wasn't relaxed. Its own record lists a doubt.", "r²SCAN": 0.0}, {"member": "Ne", "note": "In r²SCAN: The Ne is reflected, and keeps 0.19 eV (0.8% of its energy). Nothing else leaves within 414 fs. The impact reaches the slab's back, so the slab wasn't relaxed. Its own record lists a doubt.", "r²SCAN": 0.8}, {"member": "Cl", "note": "In r²SCAN: The Cl hasn't left by the end, when it's 1.5 Å beneath the host's top, with 0.3 eV of kinetic energy. Nothing leaves within 563 fs. The impact reaches the slab's back, so the slab wasn't relaxed. Its own record lists a doubt.", "r²SCAN": 0.0}, {"member": "Ar", "note": "In r²SCAN: The Ar hasn't left by the end, when it's 3.2 Å beneath the host's top, with 0.1 eV of kinetic energy. Nothing leaves within 569 fs. The impact reaches the slab's back, so the slab wasn't relaxed. Its own record lists a doubt.", "r²SCAN": 0.0}, {"member": "Br", "note": "In r²SCAN: The Br stays, and once relaxed lies 1.5 Å beneath the host's top, bonded to 2 Si (2.44 to 2.46 Å). Nothing leaves within 590 fs. Once relaxed, atoms of the slab that have moved by over 1 Å: 2 Si (the deepest began 6.6 Å beneath the host's top). The furthest move is 5.39 Å. Bonds between its remaining atoms that are broken: 4 Si–Si. New ones: 7 Si–Si (2.29 to 2.77 Å). Its own record lists a doubt.", "r²SCAN": 0.0}, {"member": "Kr", "note": "In r²SCAN: The Kr is reflected, and keeps 1.13 eV (4.5% of its energy). Nothing else leaves within 977 fs. No bond is left broken or new. Its own record lists a doubt.", "r²SCAN": 4.5}, {"member": "Xe", "note": "In r²SCAN: The Xe hasn't left by the end, when it's 2.9 Å beneath the host's top, with 0.1 eV of kinetic energy. Once relaxed it lies 0.7 Å beneath the host's top, 2.70 Å from the nearest Si. Nothing leaves within 607 fs. Once relaxed, atoms of the slab that have moved by over 1 Å: 1 Si (it began 2.5 Å beneath the host's top). The furthest move is 2.07 Å. Bonds between its remaining atoms that are broken: 2 Si–Si. New ones: 1 Si–Si (2.77 Å). Its own record lists a doubt."}]}, {"quantity": "the projectile's greatest depth beneath the host's highest atom, in Å", "methods_and_checks": ["Each value is from one trajectory of a neutral atom into a slab at rest, by Born–Oppenheimer dynamics in VASP in the functional that is named. It hasn't been checked against measurements."], "members": [{"member": "H", "note": "Its own record lists a doubt.", "r²SCAN": 1.8}, {"member": "He", "note": "Its own record lists a doubt.", "r²SCAN": 1.7}, {"member": "F", "note": "Its own record lists a doubt.", "r²SCAN": 1.52}, {"member": "Ne", "note": "Its own record lists a doubt.", "r²SCAN": 1.5}, {"member": "Cl", "note": "Its own record lists a doubt.", "r²SCAN": 2.58}, {"member": "Ar", "note": "Its own record lists a doubt.", "r²SCAN": 4.11}, {"member": "Br", "note": "Its own record lists a doubt.", "r²SCAN": 4.34}, {"member": "Kr", "note": "Its own record lists a doubt.", "r²SCAN": 3.69}, {"member": "Xe", "note": "Its own record lists a doubt.", "r²SCAN": 3.53}]}, {"quantity": "the greatest kinetic energy of any of the slab's atoms, in eV", "methods_and_checks": ["Each value is from one trajectory of a neutral atom into a slab at rest, by Born–Oppenheimer dynamics in VASP in the functional that is named. It hasn't been checked against measurements."], "members": [{"member": "H", "note": "Its own record lists a doubt.", "r²SCAN": 3.2}, {"member": "He", "note": "Its own record lists a doubt.", "r²SCAN": 8.54}, {"member": "F", "note": "Its own record lists a doubt.", "r²SCAN": 22.56}, {"member": "Ne", "note": "Its own record lists a doubt.", "r²SCAN": 14.38}, {"member": "Cl", "note": "Its own record lists a doubt.", "r²SCAN": 18.21}, {"member": "Ar", "note": "Its own record lists a doubt.", "r²SCAN": 11.79}, {"member": "Br", "note": "Its own record lists a doubt.", "r²SCAN": 10.11}, {"member": "Kr", "note": "Its own record lists a doubt.", "r²SCAN": 7.28}, {"member": "Xe", "note": "Its own record lists a doubt.", "r²SCAN": 4.1}]}, {"quantity": "the potential energy at the step with the greatest force on the projectile, in eV", "methods_and_checks": ["Single points in VASP on structures from one r²SCAN trajectory for each member, counted from the slab at rest and the projectile far away. All the methods share those structures, and what an impact leaves is partly chance, so their agreement doesn't make a jump between members a trend. No such energy has been checked against a measurement."], "members": [{"member": "H", "note": "Its own record lists a doubt.", "r²SCAN": 23.08, "r²SCAN+rVV10": 23.06, "PBEsol": 22.91, "RPBE": 23.28}, {"member": "He", "note": "Its own record lists a doubt.", "r²SCAN": 22.03, "r²SCAN+rVV10": 22.0, "PBEsol": 21.92, "RPBE": 22.59}, {"member": "F", "note": "Its own record lists a doubt.", "r²SCAN": 14.24, "r²SCAN+rVV10": 14.16, "PBEsol": 13.64, "RPBE": 15.04}, {"member": "Ne", "note": "Its own record lists a doubt.", "r²SCAN": 16.19, "r²SCAN+rVV10": 16.09, "PBEsol": 15.81, "RPBE": 16.88}, {"member": "Cl", "note": "Its own record lists a doubt.", "r²SCAN": 11.1, "r²SCAN+rVV10": 10.91, "PBEsol": 10.22, "RPBE": 11.73}, {"member": "Ar", "note": "Its own record lists a doubt.", "r²SCAN": 13.94, "r²SCAN+rVV10": 13.75, "PBEsol": 13.03, "RPBE": 14.48}, {"member": "Br", "note": "Its own record lists a doubt.", "r²SCAN": 7.35, "r²SCAN+rVV10": 7.11, "PBEsol": 6.39, "RPBE": 8.16}, {"member": "Kr", "note": "Its own record lists a doubt.", "r²SCAN": 11.9, "r²SCAN+rVV10": 11.64, "PBEsol": 10.81, "RPBE": 12.52}, {"member": "Xe", "note": "Its own record lists a doubt.", "r²SCAN": 9.38, "r²SCAN+rVV10": 9.01, "PBEsol": 8.13, "RPBE": 10.03}], "agreement": {"margin": 0.2, "all methods": {"on_each_member's_sign": {"agree": 9, "disagree": 0}, "on_each_pair's_order": {"agree": 36, "disagree": 0}}, "r²SCAN+rVV10 against r²SCAN": {"on_each_member's_sign": {"agree": 9, "disagree": 0}, "on_each_pair's_order": {"agree": 36, "disagree": 0}, "mean_difference": -0.164, "mean_absolute_difference_as_percent_of_the_mean_size": 1.1, "mean_absolute_difference_in_changes_between_members_as_percent_of_their_mean_size": 2.2}, "PBEsol against r²SCAN": {"on_each_member's_sign": {"agree": 9, "disagree": 0}, "on_each_pair's_order": {"agree": 36, "disagree": 0}, "mean_difference": -0.706, "mean_absolute_difference_as_percent_of_the_mean_size": 4.9, "mean_absolute_difference_in_changes_between_members_as_percent_of_their_mean_size": 7.8}, "RPBE against r²SCAN": {"on_each_member's_sign": {"agree": 9, "disagree": 0}, "on_each_pair's_order": {"agree": 36, "disagree": 0}, "mean_difference": 0.611, "mean_absolute_difference_as_percent_of_the_mean_size": 4.3, "mean_absolute_difference_in_changes_between_members_as_percent_of_their_mean_size": 3.1}}}, {"quantity": "the lasting energy of the relaxed slab and of all that left it, in eV", "methods_and_checks": ["Single points in VASP on structures from one r²SCAN trajectory for each member, counted from the slab at rest and the projectile far away. All the methods share those structures, and what an impact leaves is partly chance, so their agreement doesn't make a jump between members a trend. No such energy has been checked against a measurement. The periodic cells are small, which can change what leaves and the damage. Such cells were tested against much larger ones with Ar, on a learned potential. Where either cell lost an atom off its top, both lost as many in about 70%. The counts of broken bonds differed by 28% of their mean. Bonds are judged by distance."], "members": [{"member": "H", "note": "No bond is left broken or new. Its own record lists a doubt."}, {"member": "He", "note": "No bond is left broken or new. Its own record lists a doubt."}, {"member": "F", "note": "The impact reaches the slab's back, so the slab wasn't relaxed. Its own record lists a doubt."}, {"member": "Ne", "note": "The impact reaches the slab's back, so the slab wasn't relaxed. Its own record lists a doubt."}, {"member": "Cl", "note": "The impact reaches the slab's back, so the slab wasn't relaxed. Its own record lists a doubt."}, {"member": "Ar", "note": "The impact reaches the slab's back, so the slab wasn't relaxed. Its own record lists a doubt."}, {"member": "Br", "note": "One k-point couples the damage to its periodic images, so each method's value includes +0.74 eV, by which a shifted 2×2 mesh changes r²SCAN's on the same structures. Its own record lists a doubt.", "r²SCAN": 5.04, "r²SCAN+rVV10": 4.82, "PBEsol": 3.74, "RPBE": 5.2}, {"member": "Kr", "note": "No bond is left broken or new. Its own record lists a doubt."}, {"member": "Xe", "note": "One k-point couples the damage to its periodic images, so each method's value includes +0.77 eV, by which a shifted 2×2 mesh changes r²SCAN's on the same structures. Its own record lists a doubt.", "r²SCAN": 8.04, "r²SCAN+rVV10": 7.72, "PBEsol": 6.75, "RPBE": 8.19}], "agreement": {"margin": 0.3, "all methods": {"on_each_member's_sign": {"agree": 2, "disagree": 0}, "on_each_pair's_order": {"agree": 1, "disagree": 0}}, "r²SCAN+rVV10 against r²SCAN": {"on_each_member's_sign": {"agree": 2, "disagree": 0}, "on_each_pair's_order": {"agree": 1, "disagree": 0}, "mean_difference": -0.27, "mean_absolute_difference_as_percent_of_the_mean_size": 4.1, "mean_absolute_difference_in_changes_between_members_as_percent_of_their_mean_size": 3.3}, "PBEsol against r²SCAN": {"on_each_member's_sign": {"agree": 2, "disagree": 0}, "on_each_pair's_order": {"agree": 1, "disagree": 0}, "mean_difference": -1.29, "mean_absolute_difference_as_percent_of_the_mean_size": 19.8, "mean_absolute_difference_in_changes_between_members_as_percent_of_their_mean_size": 0.3}, "RPBE against r²SCAN": {"on_each_member's_sign": {"agree": 2, "disagree": 0}, "on_each_pair's_order": {"agree": 1, "disagree": 0}, "mean_difference": 0.155, "mean_absolute_difference_as_percent_of_the_mean_size": 2.4, "mean_absolute_difference_in_changes_between_members_as_percent_of_their_mean_size": 0.3}}}]}